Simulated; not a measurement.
{"property": "segregation of a dopant, solute or vacancy to a planar fault", "host": "Al3Sc", "host_structure": "L1₂", "fault": "antiphase boundary on (1 1 1), with a shift of 1/2[1 -1 0]", "guest": "Mo on a site of Al", "series": ["Guests on sites of Al at the antiphase boundary on (1 1 1), with a shift of 1/2[1 -1 0] in L1₂ Al3Sc"], "definition": "A segregation energy is that of the cell with the guest at a site, less that with it at the reference, 10.6 Å from the fault's middle. A negative one means that the fault binds the guest.", "method": "r²SCAN in VASP 6.6.1, with plane waves and PAW, in a fixed periodic cell of 120 sites, in which the faults lie 24 Å apart and the guest 10.0 Å from its images. The learned potential PET-MAD, which knows no charge, relaxed 15 starts, with the guest or its neighbours pushed off each site. r²SCAN relaxed every atom, from each ideal site, with no shake to break a start's symmetry. It took the PAW files Sc_sv, Al and Mo_sv, and our own optimiser moved the atoms. Any Bader charges are critic2's, on VASP's grid, and any moments are within the PAW spheres. The plane waves had a cutoff of 350 eV, with Gaussian smearing of 0.2 eV, and energies are taken to zero width. It was relaxed on 3×3×1 k-points, and its energy is on 7×7×2. Each final structure was run with and without spin, on the coarser mesh, and the lower state kept. PBEsol and RPBE repeated the main sites as single points on r²SCAN's structures, at 350 and 350 eV. The structures were scaled by 0.997 for PBEsol and 1.012 for RPBE, which brings the pure host to that functional's own volume. There is no spin–orbit coupling, and no vibration or temperature. Neighbours are listed out to 3.52 Å, or to 1.22 times the nearest one's distance if that is more. The clean fault's and the perfect crystal's values are from smaller cells, with their own meshes and cutoffs.", "known_errors": "These segregation energies haven't been checked against measurements. Wider or longer cells, or denser k-meshes, moved the energies of ten substitutional solutes in nonmagnetic elemental metals by 0.005 eV (5%) on average, and at most by 0.02. Larger cells weren't tried in compounds. A search with three times the starts and no symmetry changed one of 13 cases drawn at random, none of them an interstitial, by over 0.01 eV. That was Ni in TiN, by 0.06, which can leave its site in several directions. A metal's expansion is an estimate, corrected by the finer mesh's stress and a guessed stiffness, and can differ by 0.05 Å from its relaxed structure's. Any checks and tests that are quoted were made in another program, our DFT code, on like cells. On six nonmagnetic solutes in metals, the two programs' segregation energies differed on average by 0.005 eV (6%) in r²SCAN, and 0.006 (9%) in PBEsol and RPBE.", "segregation_energy_on_the_site_nearest_the_fault's_middle_eV": {"r2SCAN": -0.038, "PBEsol": -0.031, "RPBE": 0.001}, "agreement": "A method is within 0.01 of zero, so the sign is unsure. They span 0.039, or 167% of their mean size.", "lowest_site_near_the_fault": {"height_ang": -1.1, "segregation_energy_eV": {"r2SCAN": -1.047, "PBEsol": -0.933, "RPBE": -0.851}}, "sites": [{"height_ang": -1.05, "segregation_energy_eV": {"r2SCAN": -0.038, "PBEsol": -0.031, "RPBE": 0.001}, "r2SCAN": {"without_the_guest": {"neighbours_ang": "1 Al at 2.795, 2 Al at 2.882, 1 Sc at 2.892, 2 Al at 2.897, 1 Sc at 2.900, 1 Al at 2.917, 1 Al at 2.965, 1 Sc at 2.984, 1 Al at 2.989, 1 Sc at 3.034"}, "neighbours_ang": "1 Al at 2.776, 2 Al at 2.789, 1 Al at 2.810, 1 Al at 2.817, 1 Al at 2.851, 1 Sc at 2.866, 1 Al at 2.875, 1 Al at 2.884, 1 Sc at 2.906, 1 Sc at 2.961, 1 Sc at 2.984", "move_off_the_site_ang": 0.06, "bader_charge_e": -1.4, "segregation_on_the_coarser_mesh_eV": -0.084}}, {"height_ang": -1.1, "segregation_energy_eV": {"r2SCAN": -1.047, "PBEsol": -0.933, "RPBE": -0.851}, "r2SCAN": {"without_the_guest": {"neighbours_ang": "1 Al at 2.862, 2 Al at 2.881, 2 Sc at 2.893, 2 Al at 2.898, 2 Al at 2.917, 1 Sc at 2.929, 2 Al at 2.946"}, "neighbours_ang": "1 Al at 2.663, 2 Al at 2.704, 2 Al at 2.828, 2 Al at 2.834, 2 Sc at 2.946, 2 Al at 3.068, 1 Sc at 3.112", "move_off_the_site_ang": 0.29, "bader_charge_e": -1.6, "segregation_on_the_coarser_mesh_eV": -1.103}}, {"height_ang": -3.53, "segregation_energy_eV": {"r2SCAN": 0.13}, "r2SCAN": {"without_the_guest": {"neighbours_ang": "1 Sc at 2.831, 1 Al at 2.870, 1 Al at 2.880, 3 Sc at 2.888, 2 Al at 2.897, 1 Al at 2.904, 1 Al at 2.909, 1 Al at 2.946, 1 Al at 2.965"}, "neighbours_ang": "1 Al at 2.784, 1 Al at 2.795, 2 Al at 2.808, 2 Al at 2.818, 1 Al at 2.823, 1 Sc at 2.830, 1 Al at 2.880, 2 Sc at 2.909, 1 Sc at 2.927", "move_off_the_site_ang": 0.03, "bader_charge_e": -1.2, "segregation_on_the_coarser_mesh_eV": 0.115}}, {"height_ang": -10.62, "role": "the reference", "stands_at_eV": 0.0, "r2SCAN": {"without_the_guest": {"neighbours_ang": "1 Sc at 2.883, 5 Al at 2.890, 3 Sc at 2.890, 3 Al at 2.895"}, "neighbours_ang": "4 Al at 2.796, 3 Al at 2.803, 1 Al at 2.810, 1 Sc at 2.906, 1 Sc at 2.917, 2 Sc at 2.924", "move_off_the_site_ang": 0.0, "bader_charge_e": -1.3}}, {"height_ang": -10.62, "segregation_energy_eV": {"r2SCAN": 0.01}, "r2SCAN": {"without_the_guest": {"neighbours_ang": "1 Sc at 2.883, 4 Al at 2.889, 3 Sc at 2.889, 4 Al at 2.894"}, "neighbours_ang": "4 Al at 2.796, 2 Al at 2.801, 2 Al at 2.806, 1 Sc at 2.906, 1 Sc at 2.915, 2 Sc at 2.923", "move_off_the_site_ang": 0.0, "bader_charge_e": -1.3, "segregation_on_the_coarser_mesh_eV": -0.015}}], "relaxation_volume_at_the_reference_from_the_cell's_pressure_r2SCAN_ang3": 1.9, "clean_fault_r2SCAN": {"energy_mJ_per_m2": 604, "expansion_along_the_normal_ang": 0.19, "volume_for_each_site_ang3": 17.21}, "perfect_crystal_r2SCAN": {"space_group": "Pm-3m (221)", "unstrained_cell_to_which_the_indices_refer": {"a_ang": 4.086, "b_ang": 4.086, "c_ang": 4.086, "alpha": 90.0, "beta": 90.0, "gamma": 90.0}, "bulk_modulus_at_fixed_shape_and_sites_GPa": 94}, "structures_r2SCAN": {"about": "The atoms are those nearest the guest, in Å from it, with z along the fault's normal.", "cell_ang": [[8.668, -5.004, 0.0], [0.0, 10.009, 0.0], [-1.323, -0.764, 23.809]], "at_a_height_of_-1.05_ang": ["Mo 0.000 0.000 0.000", "Al 2.773 -0.073 -0.101", "Al -1.351 -0.860 2.282", "Al 1.439 -0.873 2.225", "Al -2.810 -0.017 -0.011", "Al -1.423 2.431 0.007", "Al 1.430 -2.466 -0.011", "Sc 1.447 2.468 -0.175", "Al 0.056 -1.651 -2.353", "Al 1.415 0.736 -2.402", "Sc -1.431 -2.526 -0.130", "Sc -1.462 0.805 -2.446", "Sc 0.053 1.650 2.486", "Al -2.839 1.688 2.328", "Al 2.953 1.657 2.317", "Al 0.078 -3.372 2.345", "Al -0.016 3.306 -2.464", "Al -2.902 -1.719 -2.446", "Al 2.887 -1.727 -2.466", "Al -4.225 -0.860 2.359", "Al -1.395 4.150 2.331", "Al 0.018 4.985 -0.004", "Al 2.893 3.265 -2.462", "Al -2.870 3.308 -2.442", "Sc 4.330 -2.537 -0.187", "Al -1.366 0.799 4.775", "Sc 4.339 0.773 -2.449", "Al 0.017 1.610 -4.805", "Al 1.545 0.806 4.761", "Sc -2.825 -3.371 2.532"], "at_the_reference": ["Mo 0.000 0.000 0.000", "Al -1.411 2.411 0.023", "Al -2.795 0.014 0.026", "Al 1.413 -2.413 -0.024", "Al 2.796 -0.018 -0.024", "Al 0.038 -1.624 -2.283", "Al 1.425 0.776 -2.287", "Al -0.033 1.622 2.287", "Al -1.425 -0.786 2.291", "Sc 1.451 -0.840 2.374", "Sc -1.452 0.835 -2.388", "Sc 1.463 2.531 -0.002", "Sc -1.461 -2.534 -0.001", "Al 0.008 3.332 -2.366", "Al -2.882 -1.678 -2.366", "Al 2.879 1.676 2.372", "Al -0.013 -3.337 2.373", "Al 2.906 -1.678 -2.371", "Al -2.908 1.675 2.375", "Al -2.876 3.332 -2.353", "Al 2.880 -3.334 2.355", "Al 2.892 3.310 -2.376", "Al -2.888 -3.313 2.378", "Al 1.425 0.850 4.716", "Sc -4.333 2.500 -0.002", "Al -0.017 -1.655 4.721", "Al 0.001 5.003 0.001", "Al -4.332 -2.503 0.000", "Al 0.024 1.655 -4.722", "Al -1.422 -0.849 -4.725"]}, "run_times": ["r²SCAN relaxation of the perfect crystal, in VASP (4 atoms): 449 s on 16 vCPUs (AMD EPYC).", "a search of a boundary's structures on the learned potential PET-MAD (40 atoms): 44 s on 16 vCPUs (AMD EPYC).", "r²SCAN relaxation of a fault, with single points of it and of the perfect crystal, in VASP (40 atoms): 6,712 s on 32 vCPUs (AMD EPYC).", "a search of a guest's sites and forms on the learned potential PET-MAD (120 atoms): 43 s on 16 vCPUs (AMD EPYC).", "r²SCAN runs of the wide cell without a guest, in VASP, 2 runs (120 atoms): 5,858 to 8,049 s each on 32 vCPUs (AMD EPYC).", "r²SCAN relaxation and single point of a guest at one site, in VASP, 5 runs (120 atoms): 6,098 to 10,871 s each on 32 vCPUs (AMD EPYC).", "PBEsol search for the perfect crystal's volume, in VASP (4 atoms): 79 s on 16 vCPUs (AMD EPYC).", "PBEsol single points on r²SCAN's structures, in VASP, 3 runs (120 atoms): 3,182 to 5,310 s each on 32 vCPUs (AMD EPYC).", "RPBE search for the perfect crystal's volume, in VASP (4 atoms): 104 s on 16 vCPUs (AMD EPYC).", "RPBE single points on r²SCAN's structures, in VASP, 3 runs (120 atoms): 2,978 to 4,838 s each on 32 vCPUs (AMD EPYC, Intel Xeon)."]}